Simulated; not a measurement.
{"property": "ideal shear strength", "host": "AlAs", "host_structure": "zinc-blende", "load": "shear on (1 1 0) along [0 0 1]", "series": ["Ideal strengths of zinc-blende AlAs", "The ideal strength of zinc-blende crystals in shear on (1 1 0) along [0 0 1]"], "definition": "The crystal's (1 1 0) planes, whose normal is z, are sheared evenly towards [0 0 1], which is x, with its atoms and the other five stresses relaxed. The ideal strength is the first peak of the true stress against the engineering strain, along a path that keeps the cell's periodicity and the symmetry that the load leaves. It is an upper bound for a crystal with no defects, and real ones usually fail far below it.", "method": "r²SCAN, PBEsol and RPBE each relaxed the crystal and followed its own path, in VASP 6.6.1 (a patched build), in a cell of 2 atoms with 5,832 k-points and Gaussian smearing of 0.1 eV. All values are from plane waves to 600 eV and the PAW datasets Al and As_d. Stresses were corrected for the basis's Pulay stress. An optimiser of ours relaxed whatever the load's symmetry leaves free, until what was left should change the stress by about 1% or 0.02 GPa, though a point, even the peak, can be some 6% high where the crystal is about to give way. The highest point was then nudged, within that symmetry, and relaxed again more tightly. A fall of under 2% or 0.03 GPa isn't counted as a peak. The peak is the highest calculated point, so its strain can be off by half a step, and its stress can be about 2% low. HSE06 is a single point at r²SCAN's peak, on 125 k-points. Its stress is the slope of its energy along that path, with r²SCAN's change to the finer mesh added, so it only estimates its own peak. The runs had no spin, and at the highest stress a start from parallel moments found no lower state. r²SCAN's path was tested near its highest stress, and further back if it was unstable there. The test took the phonons by finite displacements (Phonopy), at the 16 wavevectors of a supercell of 32 atoms with 64 k-points, and long waves in every direction from the elastic constants under that stress. It misses instabilities at other wavevectors, and any that has healed by that strain. Wavevectors are in the conventional cell's reciprocal vectors. Gaps are those on the k-mesh. There is no spin–orbit coupling, zero-point motion or temperature.", "known_errors": "On the cases calculated so far, the main method missed its check against published measurements, most of them taken from abstracts or at second hand: a crystal's lowest limit in shear differed from the stress at an indenter's first pop-in by 38% (1.9 GPa) at the median of 22 crystals, and was the higher in 12, and the order was right in 83% of the pairs whose measurements differ by over 30%. In a sample of cases, a finer k-mesh with less smearing moved most peaks by under 1%, but several metals' by up to 7%. Where a curve pauses, the mesh can also decide whether that pause counts as the first peak, and so change the value severalfold. Single points in a second code, our DFT code, on the same structures gave most peak stresses within 2%, and all over 1 GPa within 6%. Where PBEsol's peak was estimated in the same way as HSE06's, as a test, it missed that functional's own by 1% at the median, but by over 10% in a few cases.", "peak_stress_GPa": {"r2SCAN": 16.0, "PBEsol": 13.1, "RPBE": 13.0, "HSE06": 15.9}, "agreement": "The methods span 3 GPa, or 21% of their mean size.", "strain_at_the_peak_percent": {"r2SCAN": 29.8, "PBEsol": 26.7, "RPBE": 29.8}, "how_the_path_ends": {"r2SCAN and RPBE": "The stress falls steeply or the crystal gives way between the peak and a strain of 30.6%.", "PBEsol": "The stress falls steeply or the crystal gives way between the peak and a strain of 27.1%."}, "earlier_instability": "In r²SCAN no tested phonon or long wave is clearly unstable at a strain of 28.0%, where the stress is 98% of its highest.", "peak_stress_over_modulus_under_this_load_r2SCAN": 0.274, "unstrained_crystal": {"space_group": "F-43m (216)", "conventional_cell_to_which_the_indices_refer": {"r2SCAN": {"a_ang": 5.675}, "PBEsol": {"a_ang": 5.675}, "RPBE": {"a_ang": 5.769}}, "modulus_under_this_load_from_the_elastic_constants_r2SCAN_GPa": 58, "the_same_from_a_parabola_through_the_path's_first_three_points_r2SCAN_GPa": 60, "structure_r2SCAN": {"cell_ang": [[2.838, -2.006, 2.006], [2.838, 2.006, 2.006], [0.0, 0.0, 4.013]], "atoms_ang": ["Al 0.000 0.000 0.000", "As 1.419 0.000 2.006"]}}, "path_r2SCAN": {"columns": ["strain_percent", "stress_GPa", "energy_meV_per_atom", "volume_change_percent", "strain_along_z_percent", "the_Al–As_bond_that_stretches_most_ang", "gap_eV"], "rows": ["0.0 | 0.0 | 0.0 | 0.0 | 0.0 | 2.457 | 1.81", "1.4 | 0.83 | 0.8 | 0.0 | 0.0 | 2.465 | 1.74", "3.5 | 2.05 | 5.1 | 0.0 | 0.0 | 2.476 | 1.62", "7.0 | 4.1 | 20.5 | 0.0 | 0.1 | 2.497 | 1.37", "10.5 | 6.15 | 46.3 | 0.0 | 0.1 | 2.52 | 1.09", "14.0 | 8.22 | 82.7 | 0.0 | 0.3 | 2.546 | 0.8", "17.5 | 10.3 | 130.0 | 0.1 | 0.6 | 2.576 | 0.52", "21.0 | 12.3 | 189.2 | 0.3 | 1.1 | 2.612 | 0.27", "24.5 | 14.1 | 261.0 | 0.7 | 2.1 | 2.654 | 0.06", "28.0 | 15.6 | 348.3 | 1.0 | 3.7 | 2.701 | 0.0", "28.9 | 15.9 | 382.1 | 0.7 | 4.8 | 2.706 | 0.0", "29.8 | 16.0 | 415.5 | 0.3 | 5.7 | 2.711 | 0.0"]}, "tests_of_stability_r2SCAN": {"columns": ["strain_percent", "lowest_phonon", "stiffness_of_the_softest_long_wave_GPa"], "rows": ["28.0 | 1.88 THz at q = (0, 0.5, -0.5) | 1.6"]}, "path_PBEsol_strain_percent_and_stress_GPa": "0.0 0.0; 1.4 0.73; 3.5 1.81; 7.0 3.62; 10.5 5.44; 14.0 7.26; 17.5 9.1; 21.0 10.8; 24.5 12.3; 26.2 13.0; 26.7 13.1", "path_RPBE_strain_percent_and_stress_GPa": "0.0 0.0; 1.4 0.71; 3.5 1.77; 7.0 3.54; 10.5 5.3; 14.0 7.03; 17.5 8.72; 21.0 10.3; 24.5 11.7; 28.0 12.7; 29.8 13.0", "at_the_highest_stress_r2SCAN": {"space_group": "Cm (8)", "stresses_xx_yy_zz_yz_xz_xy_GPa_tension_positive": [0.02, 0.02, 0.03, 0.0, 16.0, 0.0], "bonds_in_the_cell_with_their_lengths_unstrained_and_here_ang": ["1 Al–As: 2.46 to 2.71", "2 Al–As: 2.46 to 2.48", "1 Al–As: 2.46 to 2.40"], "structure": {"cell_ang": [[3.127, -2.136, 2.122], [3.127, 2.136, 2.122], [1.194, 0.0, 4.244]], "atoms_ang": ["Al -0.013 0.000 0.087", "As 1.874 0.000 2.034"]}}, "gaps_there_on_HSE06's_mesh_eV": {"HSE06": 0.0, "r2SCAN": 0.0}, "run_times": ["r²SCAN relaxation of the crystal, in VASP (2 atoms): 198 s on 16 vCPUs (AMD EPYC).", "r²SCAN relaxations along the path, in VASP, 6 runs (2 atoms): 251 to 4,281 s each on 16 vCPUs (AMD EPYC).", "r²SCAN single point at the peak, and a trial of moments, in VASP (2 atoms): 929 s on 16 vCPUs (AMD EPYC).", "HSE06 single point at the peak, in VASP (2 atoms): 159 s on 32 vCPUs (AMD EPYC).", "r²SCAN single point at the peak, in VASP (2 atoms): 23 s on 16 vCPUs (AMD EPYC).", "r²SCAN phonons and stiffness of the unstrained crystal, in VASP (32 atoms): 2,181 s on 32 vCPUs (AMD EPYC).", "r²SCAN phonons and stiffness of the strained crystal, in VASP (32 atoms): 9,097 s on 32 vCPUs (Intel Xeon).", "PBEsol relaxation of the crystal, in VASP (2 atoms): 16 s on 16 vCPUs (AMD EPYC).", "PBEsol relaxations along the path, in VASP, 3 runs (2 atoms): 383 to 1,669 s each on 16 vCPUs (AMD EPYC, Intel Xeon).", "RPBE relaxation of the crystal, in VASP (2 atoms): 34 s on 16 vCPUs (AMD EPYC).", "RPBE relaxations along the path, in VASP, 2 runs (2 atoms): 1,455 to 2,002 s each on 16 vCPUs (AMD EPYC)."]}